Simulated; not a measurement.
{"property": "segregation of a dopant, solute or vacancy to a planar fault", "host": "ZnTe", "host_structure": "zinc-blende", "fault": "coherent twin boundary on (1 1 1)", "guest": "Mg on a site of Zn, neutral", "series": ["Guests on sites of Zn at the coherent twin boundary on (1 1 1) in zinc-blende ZnTe"], "definition": "A segregation energy is that of the cell with the guest at a site, less that with it at the reference, 8.4 Å from the fault's middle. A negative one means that the fault binds the guest. The twin is a rotated one, which keeps the crystal's polarity. The record is for this charge alone, which needn't be the stable one.", "method": "r²SCAN, with plane waves and PAW, in a fixed periodic cell of 240 sites, in which the faults lie 18 Å apart and the guest 15.0 Å from its images. The learned potential PET-MAD, which knows no charge, relaxed 20 starts, with the guest or its neighbours pushed off each site. r²SCAN relaxed every atom, from each ideal site, shaken and without symmetry. The plane waves faded out smoothly about a cutoff of 360 eV, with Gaussian smearing of 0.01 eV, and energies are taken to zero width. The k-mesh was 2×2×1, shifted off Γ. The DFT code's search for lower electronic states ran on each final structure, and included magnetic ones. HSE06 and PBEsol repeated the main sites as single points on r²SCAN's structures, at 300 and 300 eV. The structures were scaled by 0.992 for PBEsol, which brings the pure host to that functional's own volume. There is no spin–orbit coupling, and no vibration or temperature. Neighbours are listed out to 3.23 Å, or to 1.22 times the nearest one's distance if that is more.", "known_errors": "No segregation energy has been checked against a measurement. Wider or longer cells moved ten guests' energies by 0.003 eV (3%) on average, and at most by 0.019. A search with about three times the starts, and harder shakes, changed one of 32 cases drawn at random by over 0.01 eV: an interstitial H, by 0.08. None of those guests had a lone pair.", "segregation_energy_on_the_site_nearest_the_fault's_middle_eV": {"r2SCAN": -0.014, "HSE06": -0.011, "PBEsol": -0.014}, "agreement": "The methods agree on the sign. They span 0.003, or 23% of their mean size.", "sites": [{"height_ang": -1.33, "segregation_energy_eV": {"r2SCAN": -0.014, "HSE06": -0.011, "PBEsol": -0.014}, "r2SCAN": {"without_the_guest": {"stacking": "hexagonal", "neighbours_ang": "3 Te at 2.649, 1 Te at 2.657", "bader_charge_e": 0.61}, "neighbours_ang": "3 Te at 2.759, 1 Te at 2.764", "move_off_the_site_ang": 0.01, "bader_charge_e": 1.6, "gap_on_a_mesh_that_misses_the_band_edges_eV": 2.43}}, {"height_ang": 2.22, "segregation_energy_eV": {"r2SCAN": -0.013, "HSE06": -0.012, "PBEsol": -0.015}, "r2SCAN": {"without_the_guest": {"stacking": "cubic", "neighbours_ang": "4 Te at 2.648", "bader_charge_e": 0.61}, "neighbours_ang": "4 Te at 2.760", "move_off_the_site_ang": 0.01, "bader_charge_e": 1.6, "gap_on_a_mesh_that_misses_the_band_edges_eV": 2.43}}, {"height_ang": -4.86, "segregation_energy_eV": {"r2SCAN": -0.001}, "r2SCAN": {"without_the_guest": {"stacking": "cubic", "neighbours_ang": "4 Te at 2.648", "bader_charge_e": 0.61}, "neighbours_ang": "4 Te at 2.756", "move_off_the_site_ang": 0.0, "bader_charge_e": 1.6, "gap_on_a_mesh_that_misses_the_band_edges_eV": 2.43}}, {"height_ang": 5.74, "segregation_energy_eV": {"r2SCAN": 0.0}, "r2SCAN": {"without_the_guest": {"stacking": "cubic", "neighbours_ang": "4 Te at 2.648", "bader_charge_e": 0.61}, "neighbours_ang": "4 Te at 2.757", "move_off_the_site_ang": 0.0, "bader_charge_e": 1.6, "gap_on_a_mesh_that_misses_the_band_edges_eV": 2.43}}, {"height_ang": -8.39, "role": "the reference", "stands_at_eV": 0.0, "r2SCAN": {"without_the_guest": {"stacking": "cubic", "neighbours_ang": "4 Te at 2.648", "bader_charge_e": 0.61}, "neighbours_ang": "4 Te at 2.757", "move_off_the_site_ang": 0.0, "bader_charge_e": 1.6, "gap_on_a_mesh_that_misses_the_band_edges_eV": 2.43}}], "change_in_the_fault's_energy_for_each_percent_of_those_sites_mJ_per_m2": {"about": "It's an estimate for dilute guests spread at random, with no segregation. One part sums the energies on the 3 atomic planes of Zn nearest the fault, and is uncertain by about 0.1, from the reference alone. The other is from the fault's own stress, as each per cent changes the lattice by +0.058%, taken as alike along all axes.", "r2SCAN": -0.2, "its_parts": {"from_the_sites": -0.3, "from_the_lattice": 0.1}}, "relaxation_volume_at_the_reference_from_the_cell's_pressure_r2SCAN_ang3": 10.0, "clean_fault_r2SCAN": {"energy_mJ_per_m2": 10.8, "expansion_along_the_normal_ang": 0.017, "volume_for_each_site_ang3": 28.6}, "perfect_crystal_r2SCAN": {"space_group": "F-43m (216)", "unstrained_cell_to_which_the_indices_refer": {"a_ang": 6.114, "b_ang": 6.114, "c_ang": 6.114, "alpha": 90.0, "beta": 90.0, "gamma": 90.0}, "bulk_modulus_at_fixed_shape_and_sites_GPa": 50, "unstrained_gap_eV": 1.8}, "structures_r2SCAN": {"about": "The atoms are those nearest the guest, in Å from it, with z along the fault's normal.", "cell_ang": [[12.97, -7.488, 0.0], [0.0, 14.977, 0.0], [0.0, 0.0, 35.335]], "at_a_height_of_-1.33_ang": ["Mg 0.000 0.000 0.000", "Te 2.248 1.298 -0.934", "Te -0.001 -2.596 -0.934", "Te -2.249 1.298 -0.933", "Te 0.000 0.000 2.764", "Zn 2.183 3.770 -0.008", "Zn 4.356 0.006 -0.008", "Zn 2.173 -3.775 -0.009", "Zn -2.174 -3.776 -0.007", "Zn -4.357 0.005 -0.008", "Zn -2.183 3.771 -0.008", "Zn 0.000 -2.517 3.569", "Zn -2.179 1.258 3.569", "Zn 2.180 1.259 3.569", "Zn -2.181 1.259 -3.573", "Zn 2.181 1.259 -3.574", "Zn 0.000 -2.518 -3.574"], "at_the_reference": ["Mg 0.000 0.000 0.000", "Te 2.249 1.299 -0.924", "Te 0.000 -2.597 -0.924", "Te -2.249 1.299 -0.924", "Te 0.000 0.000 2.758", "Zn 4.355 0.003 -0.002", "Zn 2.180 3.771 -0.002", "Zn -2.176 -3.774 -0.002", "Zn 2.175 -3.773 -0.002", "Zn -4.356 0.003 -0.003", "Zn -2.181 3.772 -0.002", "Zn -2.179 -1.258 3.561", "Zn 2.179 -1.258 3.561", "Zn 0.000 2.516 3.561", "Zn -2.181 1.259 -3.563", "Zn 2.180 1.259 -3.564", "Zn 0.000 -2.518 -3.564"]}, "run_times": ["r²SCAN relaxation of the perfect crystal, in the DFT code (2 atoms): 9 s on 8 vCPUs (AMD EPYC).", "r²SCAN relaxation of a fault, with single points of it and of the perfect crystal, in the DFT code (20 atoms): 104 s on 16 vCPUs (Intel Xeon).", "a search of a guest's sites and forms on the learned potential PET-MAD (240 atoms): 67 s on 16 vCPUs (Intel Xeon).", "r²SCAN runs of the wide cell without a guest, in the DFT code, 2 runs (240 atoms): 87 to 395 s each on 16 vCPUs (AMD EPYC).", "r²SCAN relaxation and single point of a guest at one site, in the DFT code, 5 runs (240 atoms): 740 to 1,331 s each on 16 vCPUs (AMD EPYC, Intel Xeon).", "HSE06 single points on r²SCAN's structures, in the DFT code (240 atoms): 4,857 s on 32 vCPUs (AMD EPYC 9755).", "PBEsol search for the perfect crystal's volume, in the DFT code (2 atoms): 5 s on 8 vCPUs (AMD EPYC).", "PBEsol single points on r²SCAN's structures, in the DFT code, 3 runs (240 atoms): 391 to 414 s each on 16 vCPUs (Intel Xeon 6975P-C)."]}